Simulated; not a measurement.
{"material": "amorphous Al₆₆Si₂₄Ta₁₀ oxide", "family": "silicate, aluminate and oxynitride glasses", "design": {"Al": 66, "Mg": 0, "Sr": 0, "La": 0, "Y": 0, "Sc": 0, "Ta": 10, "Ti": 0, "nitrogen": 0}, "nominal_atomic_percent": {"Al": 24.27, "Si": 8.82, "Ta": 3.68, "O": 63.23}, "method": "One small cell of this glass, which a learned potential quenched from the melt. r²SCAN in the DFT code relaxed the atoms without spin, in a cell whose volume the potential had set, and HSE06 was run on the result. A gap lies between a cell's highest filled and lowest empty levels at Γ, so tail and defect states count. The formation energy is from the elements' crystals and O₂ and N₂ molecules, with no correction. The quench is many orders of magnitude faster than any real melt's, and the glass has no hydrogen or pores, so a deposited film may be denser or lighter. This composition may crystallise or unmix when it is really melted.", "check_against_measurements": "None of these values has been checked against measurements.", "atoms_in_the_cell": {"Al": 19, "O": 50, "Si": 7, "Ta": 3}, "shows_crystalline_order": false, "formation_energy_ev_per_atom": -3.033, "r2scan_gap_ev": 4.467, "hse06_gap_ev": 5.631, "relaxation": {"converged": true, "steps": 8, "energy_change_ev": -0.145, "largest_force_left_ev_per_angstrom": 0.057}, "structure_from_the_learned_potential": {"cubic_cell_side_angstrom": 10.06, "positions_angstrom": {"Al": [[0.555, 4.581, 2.03], [9.583, 5.803, 4.914], [8.86, 4.705, 9.283], [8.853, 1.92, 2.127], [5.194, 6.119, 2.3], [1.41, 1.587, 1.876], [5.21, 9.2, 4.586], [7.417, 0.498, 7.224], [10.057, 8.848, 1.609], [4.65, 1.128, 8.406], [7.82, 6.157, 1.307], [9.733, 9.855, 8.729], [3.602, 3.936, 7.23], [5.685, 5.673, 9.091], [6.421, 3.4, 7.155], [1.652, 2.466, 8.808], [9.378, 3.259, 7.059], [0.228, 0.985, 6.299], [1.381, 3.985, 5.125]], "O": [[4.858, 0.823, 4.934], [8.593, 7.78, 2.022], [5.514, 1.126, 9.934], [6.497, 9.209, 6.611], [0.85, 9.8, 5.291], [1.4, 8.32, 2.425], [6.115, 1.713, 7.499], [7.209, 9.927, 1.434], [2.169, 4.264, 8.224], [9.519, 7.48, 5.06], [6.705, 8.846, 3.783], [7.857, 2.434, 3.467], [7.298, 5.547, 9.762], [2.069, 4.854, 1.262], [0.789, 1.007, 8.01], [4.602, 7.916, 5.826], [2.592, 1.767, 3.19], [9.284, 9.212, 7.117], [3.501, 6.903, 1.947], [4.657, 5.446, 0.521], [1.983, 1.809, 0.301], [9.277, 5.157, 1.079], [5.193, 4.347, 8.003], [5.559, 7.153, 8.217], [3.377, 2.237, 7.926], [0.127, 8.846, 9.976], [8.598, 1.634, 6.569], [2.575, 6.663, 9.399], [6.238, 7.399, 1.576], [0.566, 2.646, 5.834], [7.941, 0.288, 8.968], [0.25, 2.896, 2.196], [0.661, 4.938, 3.788], [4.306, 9.529, 7.991], [2.537, 7.008, 4.41], [1.381, 7.686, 6.893], [7.941, 4.122, 7.609], [9.865, 6.046, 8.667], [8.068, 4.993, 4.781], [5.831, 3.486, 5.487], [3.949, 8.936, 3.391], [3.061, 3.479, 5.415], [9.965, 0.501, 2.111], [3.35, 5.692, 6.517], [4.864, 5.925, 4.087], [9.983, 3.322, 8.746], [0.469, 5.057, 6.273], [6.77, 5.186, 2.413], [5.107, 3.232, 3.008], [7.889, 2.204, 0.696]], "Si": [[3.071, 5.917, 0.662], [5.252, 8.43, 7.336], [0.248, 8.482, 6.012], [3.861, 6.533, 5.227], [2.773, 7.928, 3.066], [7.055, 0.931, 0.193], [7.131, 8.574, 2.284]], "Ta": [[1.445, 6.082, 7.915], [4.041, 2.299, 4.2], [6.828, 3.897, 3.889]]}}, "structure_relaxed_by_dft": {"cubic_cell_side_angstrom": 10.06, "positions_angstrom": {"Al": [[0.565, 4.583, 2.041], [9.603, 5.822, 4.918], [8.858, 4.679, 9.309], [8.873, 1.902, 2.115], [5.204, 6.123, 2.297], [1.436, 1.587, 1.864], [5.215, 9.22, 4.588], [7.411, 0.468, 7.221], [0.003, 8.838, 1.589], [4.637, 1.121, 8.436], [7.815, 6.17, 1.311], [9.726, 9.828, 8.718], [3.582, 3.945, 7.257], [5.689, 5.673, 9.078], [6.412, 3.369, 7.152], [1.643, 2.443, 8.811], [9.333, 3.179, 7.129], [0.201, 0.976, 6.289], [1.369, 4.011, 5.182]], "O": [[4.859, 0.844, 4.922], [8.593, 7.783, 2.034], [5.516, 1.108, 9.959], [6.481, 9.193, 6.589], [0.815, 9.809, 5.247], [1.406, 8.283, 2.402], [6.105, 1.687, 7.509], [7.267, 9.942, 1.44], [2.133, 4.282, 8.216], [9.503, 7.507, 5.001], [6.703, 8.858, 3.775], [7.881, 2.44, 3.464], [7.311, 5.566, 9.753], [2.062, 4.882, 1.246], [0.765, 0.996, 7.998], [4.59, 7.935, 5.81], [2.614, 1.762, 3.189], [9.243, 9.247, 7.075], [3.527, 6.898, 1.962], [4.65, 5.446, 0.507], [2.013, 1.78, 0.294], [9.269, 5.158, 1.103], [5.193, 4.333, 7.998], [5.536, 7.152, 8.209], [3.372, 2.243, 7.94], [0.097, 8.801, 9.958], [8.563, 1.624, 6.546], [2.58, 6.702, 9.403], [6.255, 7.4, 1.572], [0.538, 2.674, 5.888], [7.946, 0.302, 8.962], [0.271, 2.891, 2.178], [0.676, 4.933, 3.797], [4.3, 9.528, 7.997], [2.549, 7.01, 4.405], [1.306, 7.728, 6.911], [7.928, 4.109, 7.62], [9.901, 6.016, 8.706], [8.114, 4.955, 4.761], [5.852, 3.446, 5.471], [3.945, 8.957, 3.385], [3.055, 3.488, 5.435], [10.0, 0.494, 2.092], [3.383, 5.708, 6.523], [4.891, 5.927, 4.093], [9.956, 3.292, 8.796], [0.512, 5.15, 6.278], [6.76, 5.164, 2.4], [5.116, 3.196, 3.01], [7.912, 2.211, 0.692]], "Si": [[3.077, 5.943, 0.664], [5.236, 8.433, 7.327], [0.206, 8.503, 5.98], [3.873, 6.536, 5.223], [2.778, 7.931, 3.069], [7.063, 0.934, 0.191], [7.134, 8.583, 2.281]], "Ta": [[1.452, 6.125, 7.928], [4.04, 2.313, 4.208], [6.847, 3.889, 3.886]]}}, "run_times": ["a learned potential's quench at 7 K/ps in LAMMPS, 4 melts to a run, 4 runs (400 to 402 atoms): 3,631 to 4,289 s each on 4 vCPUs (AMD EPYC).", "a learned potential's quench of 6 small cells in LAMMPS (79 atoms): 223 s on 4 vCPUs (AMD EPYC).", "r²SCAN relaxation, 6 runs (79 atoms): 27 to 68 s each on 16 vCPUs (AMD EPYC).", "r²SCAN single point, 6 runs (79 atoms): 6 to 11 s each on 16 vCPUs (AMD EPYC, Intel Xeon).", "HSE06 single point, 6 runs (79 atoms): 13 to 36 s each on 16 vCPUs (AMD EPYC, Intel Xeon)."]}